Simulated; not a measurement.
{"formula": "RbMo2O2F9", "space_group": "P2/c", "property": "Bader charges", "method": {"name": "r²SCAN+rVV10, with Bader's analysis of the density", "program": "our DFT code", "known_error": "In our tests on over 100 crystals, our DFT code's and VASP's mean charges of an element differed by 0.01 e in the median, and by about 0.3 e at most, in perchlorates, where our DFT code's match a calculation with all the electrons."}, "notes": ["Sites are numbered by element in the order of the structure's list, and are given only where an element's atoms differ by 0.05 e or more.", "A Bader charge is not an oxidation state: in a salt it's usually smaller, and in an alloy it also counts how the atoms share the space.", "Our own script averages the atoms' charges, and gives any maximum of the density on a bond between two like atoms of a non-metal or metalloid to those atoms.", "The remaining notes are on the crystal's structure and ground state.", "In a wide-gap oxide of Ti, V, Nb, Ta, Mo or W, the gap in r²SCAN+rVV10 is typically 0 to 15% below the measured edge of absorption, by our tests."], "values": {"mean_charges_e": {"Rb": 0.94, "Mo": 3.06, "O": -0.69, "F": -0.63}, "charges_of_unlike_sites_e": {"F1": -0.77, "F2": -0.62, "F3": -0.61, "F4": -0.61, "F5": -0.61}, "mean_basin_volumes_Å3": {"Rb": 23.9, "Mo": 8.4, "O": 16.0, "F": 14.2}}, "structure": {"cell": {"a": 5.57, "b": 5.108, "c": 14.696, "beta": 106.13}, "sites": [["Rb", "2e", 0, 0.1635, 0.25], ["Mo", "4g", 0.358, 0.2568, 0.6069], ["O", "4g", 0.2466, 0.3821, 0.4993], ["F", "2f", 0.5, 0.9017, 0.25], ["F", "4g", 0.11, 0.369, 0.6618], ["F", "4g", 0.1956, 0.0661, 0.0892], ["F", "4g", 0.3571, 0.0903, 0.9068], ["F", "4g", 0.444, 0.4627, 0.3361]], "relaxed_in": "r²SCAN+rVV10", "starting_structure": "a guess, made by putting other elements into another crystal's structure, and relaxing or resizing it with learned potentials"}, "ground_state": {"method": "r²SCAN+rVV10", "program": "our DFT code", "energy_above_hull_meV_per_atom": 0, "magnetic_order": "none"}, "run_times": {"this_property": ["Our DFT code, r²SCAN+rVV10 single point with Bader charges (28 atoms, 100 k-points): 25 s on 16 vCPUs (Intel Xeon)."]}}